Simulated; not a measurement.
{"formula": "Ta2Rh5Pt", "space_group": "Pbam", "property": "plasma frequency and Fermi velocity", "method": {"name": "r²SCAN", "program": "The DFT code and BoltzTraP2 26.3.1", "known_error": "In our tests on 28 metals, its plasma frequencies missed the measured ones by 13% in the median and were mostly too high, most of all in the magnets Fe and FeSn, at 1.7 and 2.6 times the measured."}, "notes": ["BoltzTraP2 interpolated the bands from 7344 irreducible k-points. The sums over the Fermi surface are at 300 K, without spin–orbit coupling. The plasma frequency is Drude's, unscreened. All electrons are taken to have one mean free path λ, which isn't calculated. Correlations that make electrons heavier are left out."], "structure": {"cell": {"a": 5.475, "b": 10.954, "c": 3.894}, "sites": [["Ta", "4g", 0.2414, 0.1279, 0], ["Rh", "2b", 0, 0, 0.5], ["Rh", "4g", 0.2485, 0.3742, 0], ["Rh", "4h", 0.0042, 0.7505, 0.5], ["Pt", "2d", 0, 0.5, 0.5]], "relaxed_in": "r²SCAN", "starting_structure": "a guess, made by putting other elements into another crystal's structure, and relaxing or resizing it with learned potentials"}, "values": {"plasma_frequency_eV": 4.78, "rms_fermi_velocity_1e5_m_per_s": 4.84, "resistivity_times_mean_free_path_1e-16_ohm_m2": 11.2, "lowest_plasma_frequency_eV": 4.63, "highest_plasma_frequency_eV": 4.92, "resistivity_times_mean_free_path_along_best_axis_1e-16_ohm_m2": 10.8, "resistivity_times_mean_free_path_along_worst_axis_1e-16_ohm_m2": 11.8}, "ground_state": {"method": "r²SCAN", "program": "dft", "energy_above_hull_meV_per_atom": 0, "magnetic_order": "none"}, "notes_on_the_results": {"notes": ["The plasma frequency is 4.92 eV along a, 4.79 along c and 4.63 along b, with a root mean square of 4.78. On their own k-mesh, these sums have 0.54 states per eV and atom at the Fermi level.", "The resistivity times λ is 10.8 × 10⁻¹⁶ Ω m² along a, 11.0 along c and 11.8 along b, with a harmonic mean of 11.2."]}, "run_times": {"this_property": ["r²SCAN single point with band energies, 25 runs (16 atoms, 180 k-points): from 11 s (bands at 165 k-points) to 85 s (bands at 320 k-points) on 16 vCPUs, summing to 19 min.", "BoltzTraP2, band interpolation and Boltzmann transport, 5 runs (16 atoms, 9 bands): from 5 s (64 irreducible k-points) to 64 s (2,699 irreducible k-points) on 4 vCPUs (AMD EPYC), summing to 1.7 min.", "BoltzTraP2, band interpolation and Boltzmann transport (16 atoms, 9 bands, 7,344 irreducible k-points): 2.9 min on 32 vCPUs (Intel Xeon).", "Together these used 6.9 vCPU-hours."]}}